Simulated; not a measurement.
{"series": "Adsorption of the methylchlorosilanes on amorphous HfO₂ with 6.7 F per nm², beyond DFT", "what_changes": "the number of Cl", "about": "These values are gathered from the members' own records, and the series may have further members that aren't given here. A pair of members is compared in the methods that have both. The methods disagree on it if two put it in opposite orders, each by more than any stated margin, and it's otherwise too close to tell if one is within that margin. Signs are counted likewise. A percentage is null where the mean size is within the margin. Agreement between methods doesn't show that they're right.", "quantities": [{"quantity": "adsorption energy, in eV", "methods_and_checks": ["Plane-wave PAW DFT, with one adsorbate in a periodic slab's cell. A learned potential proposed the poses, r²SCAN+rVV10 relaxed the best, and the other functionals took its lowest structure, which they relaxed again on metals and left as it was elsewhere, so another form may be lower in them. Each value is for the lowest structure found in which the adsorbate stays whole, counted from the clean slab and the free adsorbate, and is negative for binding. A member that reacted in every start, or in effect in its lowest structure, is missing. Reactions weren't searched for and no barrier was calculated, so a member with no remark on a lower product may be only metastable too. Members can also differ in their cell, as each one's coverage shows, and unlike surfaces in their slab's thickness and in how fully they're ended. The methods beyond DFT are single points on r²SCAN+rVV10's structures. The RPA takes the whole slab and PBEsol's orbitals, and rSE adds renormalised single excitations. A CCSD(T)-corrected value is RPA+rSE's on the slab, or failing that r²SCAN+rVV10's, plus CCSD(T)'s difference from it on a capped cluster."], "members": [{"member": "SiMe3Cl", "note": "0.8 per nm²; Cl bonded to the surface's Hf at 2.87 Å, reaching below the outermost atoms; counted from a metastable form of the clean slab; in r²SCAN+rVV10 its class is unchecked against measurements; in RPA+rSE its class is unchecked against measurements", "RPA+rSE": -0.93, "RPA": -0.77, "r²SCAN+rVV10": -0.97, "rev-vdW-DF2": -0.81, "RPBE-D3": -0.87, "HSE06-D3": -1.12, "ωB97M-V": -1.03}, {"member": "SiCl4", "note": "0.8 per nm²; Cl bonded to the surface's Hf at 3.03 Å, reaching below the outermost atoms; counted from a metastable form of the clean slab; the search also met a lower product of a reaction, at -1.38 eV in r²SCAN+rVV10; in r²SCAN+rVV10 its class is unchecked against measurements; in RPA+rSE its class is unchecked against measurements", "RPA+rSE": -0.75, "RPA": -0.58, "r²SCAN+rVV10": -0.76, "rev-vdW-DF2": -0.6, "RPBE-D3": -0.64, "HSE06-D3": -0.94, "ωB97M-V": -0.83}], "agreement": {"margin": 0.05, "all methods": {"on_each_member's_sign": {"agree": 2, "disagree": 0}, "on_each_pair's_order": {"agree": 1, "disagree": 0}}, "RPA against RPA+rSE": {"on_each_member's_sign": {"agree": 2, "disagree": 0}, "on_each_pair's_order": {"agree": 1, "disagree": 0}, "mean_difference": 0.165, "mean_absolute_difference_as_percent_of_the_mean_size": 19.6, "mean_absolute_difference_in_changes_between_members_as_percent_of_their_mean_size": 5.6}, "r²SCAN+rVV10 against RPA+rSE": {"on_each_member's_sign": {"agree": 2, "disagree": 0}, "on_each_pair's_order": {"agree": 1, "disagree": 0}, "mean_difference": -0.025, "mean_absolute_difference_as_percent_of_the_mean_size": 3.0, "mean_absolute_difference_in_changes_between_members_as_percent_of_their_mean_size": 16.7}, "rev-vdW-DF2 against RPA+rSE": {"on_each_member's_sign": {"agree": 2, "disagree": 0}, "on_each_pair's_order": {"agree": 1, "disagree": 0}, "mean_difference": 0.135, "mean_absolute_difference_as_percent_of_the_mean_size": 16.1, "mean_absolute_difference_in_changes_between_members_as_percent_of_their_mean_size": 16.7}, "RPBE-D3 against RPA+rSE": {"on_each_member's_sign": {"agree": 2, "disagree": 0}, "on_each_pair's_order": {"agree": 1, "disagree": 0}, "mean_difference": 0.085, "mean_absolute_difference_as_percent_of_the_mean_size": 10.1, "mean_absolute_difference_in_changes_between_members_as_percent_of_their_mean_size": 27.8}, "HSE06-D3 against RPA+rSE": {"on_each_member's_sign": {"agree": 2, "disagree": 0}, "on_each_pair's_order": {"agree": 1, "disagree": 0}, "mean_difference": -0.19, "mean_absolute_difference_as_percent_of_the_mean_size": 22.6, "mean_absolute_difference_in_changes_between_members_as_percent_of_their_mean_size": 0.0}, "ωB97M-V against RPA+rSE": {"on_each_member's_sign": {"agree": 2, "disagree": 0}, "on_each_pair's_order": {"agree": 1, "disagree": 0}, "mean_difference": -0.09, "mean_absolute_difference_as_percent_of_the_mean_size": 10.7, "mean_absolute_difference_in_changes_between_members_as_percent_of_their_mean_size": 11.1}}}]}